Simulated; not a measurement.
{"formula": "Sr2GaSn", "space_group": "Amm2", "property": "Bader charges", "method": {"name": "r²SCAN, with Bader's analysis of the density", "program": "our DFT code", "known_error": "In our tests on over 100 crystals, our DFT code's and VASP's mean charges of an element differed by 0.01 e in the median, and by about 0.3 e at most, in perchlorates, where our DFT code's match a calculation with all the electrons."}, "notes": ["A Bader charge is not an oxidation state: in a salt it's usually smaller, and in an alloy it also counts how the atoms share the space.", "Our own script averages the atoms' charges, and gives any maximum of the density on a bond between two like atoms of a non-metal or metalloid to those atoms.", "Electrons between the atoms, as in an electride, count as an atom's unless the density has a maximum there.", "The values leave out spin–orbit coupling."], "values": {"mean_charges_e": {"Sr": 1.33, "Ga": -1.16, "Sn": -1.51}, "mean_basin_volumes_Å3": {"Sr": 22.9, "Ga": 39.5, "Sn": 46.9}}, "structure": {"cell": {"a": 4.499, "b": 4.862, "c": 12.084}, "sites": [["Sr", "2a", 0, 0, 0], ["Sr", "2b", 0.5, 0, 0.2792], ["Ga", "2a", 0, 0, 0.712], ["Sn", "2b", 0.5, 0, 0.572]], "relaxed_in": "r²SCAN", "starting_structure": "a guess, made by putting other elements into another crystal's structure, and relaxing or resizing it with learned potentials"}, "ground_state": {"method": "r²SCAN", "program": "our DFT code", "energy_above_hull_meV_per_atom": 32, "magnetic_order": "none"}, "run_times": {"this_property": ["Our DFT code, r²SCAN single point with Bader charges (4 atoms, 1,600 k-points): 40 s on 4 vCPUs (AMD EPYC)."]}}